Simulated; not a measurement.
{"series": "Single impacts of Ar on a monolayer of MoS₂, along the normal, aimed at point 2 of an evenly scattered sequence", "what_changes": "the impact's energy", "about": "These values are gathered from the members' own records, and the series may have further members that aren't given here. A pair of members is compared in the methods that have both. The methods disagree on it if two put it in opposite orders, each by more than any stated margin, and it's otherwise too close to tell if one is within that margin. Signs are counted likewise. A percentage is null where the mean size is within the margin. Agreement between methods doesn't show that they're right.", "quantities": [{"quantity": "the share of its energy that the projectile takes away, in %", "methods_and_checks": ["Each value is from one trajectory of a neutral atom into a slab at rest, by Born–Oppenheimer dynamics in VASP in the functional that is named. It hasn't been checked against measurements. The periodic cells are small, which can change what leaves and the damage. Such cells were tested against much larger ones with Ar, on a learned potential. Where either cell lost an atom off its top, both lost as many in about 70%. The counts of broken bonds differed by 28% of their mean. Bonds are judged by distance."], "members": [{"member": "25 eV", "note": "In r²SCAN: The Ar is reflected, and keeps 3.82 eV (15.3% of its energy). Nothing else leaves within 704 fs. No bond is left broken or new. Its own record lists a doubt.", "r²SCAN": 15.3}, {"member": "50 eV", "note": "In r²SCAN: The Ar is reflected, and keeps 2.14 eV (4.3% of its energy). Knocked off the top: S₂. Once relaxed, atoms of the slab that have moved by over 1 Å: 3 S (the deepest began level with the host's top), of which 3 took a like atom's place. The furthest move is 3.24 Å. Bonds between its remaining atoms that are broken: 6 Mo–S. New ones: 6 Mo–S (2.37 to 2.51 Å). Its own record lists a doubt.", "r²SCAN": 4.3}]}, {"quantity": "the projectile's greatest depth beneath the host's highest atom, in Å", "methods_and_checks": ["Each value is from one trajectory of a neutral atom into a slab at rest, by Born–Oppenheimer dynamics in VASP in the functional that is named. It hasn't been checked against measurements."], "members": [{"member": "25 eV", "note": "Its own record lists a doubt.", "r²SCAN": -0.25}, {"member": "50 eV", "note": "Its own record lists a doubt.", "r²SCAN": 0.6}]}, {"quantity": "the greatest kinetic energy of any of the slab's atoms, in eV", "methods_and_checks": ["Each value is from one trajectory of a neutral atom into a slab at rest, by Born–Oppenheimer dynamics in VASP in the functional that is named. It hasn't been checked against measurements."], "members": [{"member": "25 eV", "note": "Its own record lists a doubt.", "r²SCAN": 5.13}, {"member": "50 eV", "note": "Its own record lists a doubt.", "r²SCAN": 10.93}]}, {"quantity": "the potential energy at the step with the greatest force on the projectile, in eV", "methods_and_checks": ["Single points in VASP on structures from one r²SCAN trajectory for each member, counted from the slab at rest and the projectile far away. All the methods share those structures, and what an impact leaves is partly chance, so their agreement doesn't make a jump between members a trend. No such energy has been checked against a measurement."], "members": [{"member": "25 eV", "note": "Its own record lists a doubt.", "r²SCAN": 10.95, "r²SCAN+rVV10": 10.77, "PBEsol": 10.12, "RPBE": 11.36}, {"member": "50 eV", "note": "Its own record lists a doubt.", "r²SCAN": 17.64, "r²SCAN+rVV10": 17.46, "PBEsol": 16.61, "RPBE": 18.1}], "agreement": {"margin": 0.2, "all methods": {"on_each_member's_sign": {"agree": 2, "disagree": 0}, "on_each_pair's_order": {"agree": 1, "disagree": 0}}, "r²SCAN+rVV10 against r²SCAN": {"on_each_member's_sign": {"agree": 2, "disagree": 0}, "on_each_pair's_order": {"agree": 1, "disagree": 0}, "mean_difference": -0.18, "mean_absolute_difference_as_percent_of_the_mean_size": 1.3, "mean_absolute_difference_in_changes_between_members_as_percent_of_their_mean_size": 0.0}, "PBEsol against r²SCAN": {"on_each_member's_sign": {"agree": 2, "disagree": 0}, "on_each_pair's_order": {"agree": 1, "disagree": 0}, "mean_difference": -0.93, "mean_absolute_difference_as_percent_of_the_mean_size": 6.5, "mean_absolute_difference_in_changes_between_members_as_percent_of_their_mean_size": 3.0}, "RPBE against r²SCAN": {"on_each_member's_sign": {"agree": 2, "disagree": 0}, "on_each_pair's_order": {"agree": 1, "disagree": 0}, "mean_difference": 0.435, "mean_absolute_difference_as_percent_of_the_mean_size": 3.0, "mean_absolute_difference_in_changes_between_members_as_percent_of_their_mean_size": 0.7}}}]}